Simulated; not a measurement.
{"formula": "ScPt5Sb", "space_group": "P4/mmm", "property": "Bader charges", "method": {"name": "r²SCAN, with Bader's analysis of the density", "program": "our DFT code", "known_error": "In our tests on over 100 crystals, our DFT code's and VASP's mean charges of an element differed by 0.01 e in the median, and by about 0.3 e at most, in perchlorates, where our DFT code's match a calculation with all the electrons."}, "notes": ["A Bader charge is not an oxidation state: in a salt it's usually smaller, and in an alloy it also counts how the atoms share the space.", "Our own script averages the atoms' charges, and gives any maximum of the density on a bond between two like atoms of a non-metal or metalloid to those atoms.", "Electrons between the atoms, as in an electride, count as an atom's unless the density has a maximum there.", "The values leave out spin–orbit coupling."], "values": {"mean_charges_e": {"Sc": 1.74, "Pt": -0.53, "Sb": 0.89}, "mean_basin_volumes_Å3": {"Sc": 9.1, "Pt": 19.1, "Sb": 16.7}}, "structure": {"cell": {"a": 4.025, "c": 7.475}, "sites": [["Sc", "1a", 0, 0, 0], ["Pt", "1c", 0.5, 0.5, 0], ["Pt", "4i", 0, 0.5, 0.2618], ["Sb", "1d", 0.5, 0.5, 0.5]], "relaxed_in": "r²SCAN", "starting_structure": "a guess, made by putting other elements into another crystal's structure, and relaxing or resizing it with learned potentials"}, "ground_state": {"method": "r²SCAN", "program": "our DFT code", "energy_above_hull_meV_per_atom": 0, "magnetic_order": "none"}, "run_times": {"this_property": ["Our DFT code, r²SCAN single point with Bader charges (7 atoms, 720 k-points): 25 s on 4 vCPUs (AMD EPYC)."]}}